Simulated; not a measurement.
{"formula": "Mn2Ir5SnB2", "space_group": "P4/mbm", "property": "Bader charges", "method": {"name": "r²SCAN, with Bader's analysis of the density", "program": "our DFT code", "known_error": "In our tests on over 100 crystals, our DFT code's and VASP's mean charges of an element differed by 0.01 e in the median, and by about 0.3 e at most, in perchlorates, where our DFT code's match a calculation with all the electrons."}, "notes": ["Sites are numbered by element in the order of the structure's list, and are given only where an element's atoms differ by 0.05 e or more.", "A Bader charge is not an oxidation state: in a salt it's usually smaller, and in an alloy it also counts how the atoms share the space.", "Our own script averages the atoms' charges, and gives any maximum of the density on a bond between two like atoms of a non-metal or metalloid to those atoms.", "Electrons between the atoms, as in an electride, count as an atom's unless the density has a maximum there.", "The values leave out spin–orbit coupling.", "The remaining notes are on the crystal's structure and ground state.", "r²SCAN can give a metal moments that are too large, or that the real one lacks, and can choose the wrong order."], "structure": {"cell": {"a": 9.585, "c": 2.955}, "sites": [["Mn", "4g", 0.1769, 0.6769, 0], ["Ir", "2c", 0, 0.5, 0.5], ["Ir", "8j", 0.0726, 0.2222, 0.5], ["Sn", "2a", 0, 0, 0], ["B", "4g", 0.3777, 0.8777, 0]], "relaxed_in": "r²SCAN", "starting_structure": "a guess, made by putting other elements into a known structure and scaling its cell"}, "values": {"mean_charges_e": {"Mn": 1.08, "Ir": -0.69, "Sn": 0.9, "B": 0.2}, "charges_of_unlike_sites_e": {"Ir1": -0.53, "Ir2": -0.73}, "mean_basin_volumes_Å3": {"Mn": 10.7, "Ir": 17.7, "Sn": 13.5, "B": 6.1}}, "ground_state": {"method": "r²SCAN", "program": "our DFT code", "energy_above_hull_meV_per_atom": 23, "magnetic_order": "antiferromagnetic"}, "run_times": {"this_property": ["Our DFT code, r²SCAN single point with Bader charges (40 atoms, 160 k-points, spin-polarised): 3.0 min on 16 vCPUs (Intel Xeon)."]}}